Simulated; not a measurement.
{"series": "Wet etching by two HF, with 3 further water molecules: Si(SiH₃)–SiH₃, with H or F on the centre", "what_changes": "the number of F groups on the centre", "about": "These values are gathered from the members' own records, and the series may have further members that aren't given here. A pair of members is compared in the methods that have both. The methods disagree on it if two put it in opposite orders, each by more than any stated margin, and it's otherwise too close to tell if one is within that margin. Signs are counted likewise. A percentage is null where the mean size is within the margin. Agreement between methods doesn't show that they're right.", "quantities": [{"quantity": "the free-energy barrier at 25 °C, in kJ/mol, as the largest rise from the separate reactants, their complex or an intermediate", "methods_and_checks": ["Each cluster is a free molecule, whose name gives the bond that breaks after a dash, or as atoms 1 and 2 of its SMILES, and one step's rate isn't a film's etch rate. The functionals' values are def2-TZVPD single points by PySCF 2.15.1, in SMD water unless another continuum is named, on B3LYP-D4's structures, which a learned potential proposed, and with B3LYP-D4's vibrations. Any CCSD(T) is Psi4 1.11's DLPNO, with MP2's correction to the basis limit and ωB97M-V's solvation. The separate reactants are the cluster alone, and the etchant with its waters, each at 1 mol/L but for water, which is pure. Every method's barrier is along the path whose top is the lowest found by ωB97M-V, though it may start from a minimum beside that path, and every method's highest free energy is on that same path, which needn't be the lowest by the other methods. These calculations missed their check against measurements. ωB97M-V's barriers are 13 kJ/mol (17%) off on average for molecules in water, and order 49 of 53 clearly different pairs rightly, but its differences are about as far off as the measured ones are large. Against films' etch rates it's 27 kJ/mol (30%) off for Si, Ge and their compounds, and 44 (54%) too low for metals' oxides. It orders only 24 of 35 clear pairs of films rightly, and wrongly makes nitride faster than silica in dilute HF, and Ge slower than Si in H₂O₂.", "The etchant's parts start together, and the cost of bringing them together from a dilute bath is left out."], "members": [{"member": "SiH₂(SiH₃)–SiH₃", "note": "Direct. Its zero leaves out the coming together of HF and HF from a dilute bath, whose free energy is +4 kJ/mol by ωB97M-V at 1 mol/L, from three waters round each.", "ωB97M-V": 121.7, "PBE0-D3(BJ)": 126.0, "r²SCAN-D4": 119.5, "LC-ωPBE-D3(BJ)": 135.2, "CCSD(T)": 136.9, "ωB97M-V in C-PCM": 133.9}, {"member": "Si(SiH₃)F₂–SiH₃", "note": "Associative. Its zero leaves out the coming together of HF and HF from a dilute bath, whose free energy is +4 kJ/mol by ωB97M-V at 1 mol/L, from three waters round each. Its record lists a doubt.", "ωB97M-V": 89.6, "PBE0-D3(BJ)": 92.9, "r²SCAN-D4": 83.2, "LC-ωPBE-D3(BJ)": 107.8, "CCSD(T)": 104.1, "ωB97M-V in C-PCM": 106.0}], "agreement": {"margin": 4.0, "all methods": {"on_each_member's_sign": {"agree": 2, "disagree": 0}, "on_each_pair's_order": {"agree": 1, "disagree": 0}}, "PBE0-D3(BJ) against ωB97M-V": {"on_each_member's_sign": {"agree": 2, "disagree": 0}, "on_each_pair's_order": {"agree": 1, "disagree": 0}, "mean_difference": 3.8, "mean_absolute_difference_as_percent_of_the_mean_size": 3.6, "mean_absolute_difference_in_changes_between_members_as_percent_of_their_mean_size": 3.1}, "r²SCAN-D4 against ωB97M-V": {"on_each_member's_sign": {"agree": 2, "disagree": 0}, "on_each_pair's_order": {"agree": 1, "disagree": 0}, "mean_difference": -4.3, "mean_absolute_difference_as_percent_of_the_mean_size": 4.1, "mean_absolute_difference_in_changes_between_members_as_percent_of_their_mean_size": 13.1}, "LC-ωPBE-D3(BJ) against ωB97M-V": {"on_each_member's_sign": {"agree": 2, "disagree": 0}, "on_each_pair's_order": {"agree": 1, "disagree": 0}, "mean_difference": 15.8, "mean_absolute_difference_as_percent_of_the_mean_size": 15.0, "mean_absolute_difference_in_changes_between_members_as_percent_of_their_mean_size": 14.6}, "CCSD(T) against ωB97M-V": {"on_each_member's_sign": {"agree": 2, "disagree": 0}, "on_each_pair's_order": {"agree": 1, "disagree": 0}, "mean_difference": 14.9, "mean_absolute_difference_as_percent_of_the_mean_size": 14.1, "mean_absolute_difference_in_changes_between_members_as_percent_of_their_mean_size": 2.2}, "ωB97M-V in C-PCM against ωB97M-V": {"on_each_member's_sign": {"agree": 2, "disagree": 0}, "on_each_pair's_order": {"agree": 1, "disagree": 0}, "mean_difference": 14.3, "mean_absolute_difference_as_percent_of_the_mean_size": 13.5, "mean_absolute_difference_in_changes_between_members_as_percent_of_their_mean_size": 13.1}}}, {"quantity": "the path's highest free energy above the separate reactants at 25 °C, in kJ/mol", "methods_and_checks": ["Each cluster is a free molecule, whose name gives the bond that breaks after a dash, or as atoms 1 and 2 of its SMILES, and one step's rate isn't a film's etch rate. The functionals' values are def2-TZVPD single points by PySCF 2.15.1, in SMD water unless another continuum is named, on B3LYP-D4's structures, which a learned potential proposed, and with B3LYP-D4's vibrations. Any CCSD(T) is Psi4 1.11's DLPNO, with MP2's correction to the basis limit and ωB97M-V's solvation. The separate reactants are the cluster alone, and the etchant with its waters, each at 1 mol/L but for water, which is pure. Every method's barrier is along the path whose top is the lowest found by ωB97M-V, though it may start from a minimum beside that path, and every method's highest free energy is on that same path, which needn't be the lowest by the other methods. These calculations missed their check against measurements. ωB97M-V's barriers are 13 kJ/mol (17%) off on average for molecules in water, and order 49 of 53 clearly different pairs rightly, but its differences are about as far off as the measured ones are large. Against films' etch rates it's 27 kJ/mol (30%) off for Si, Ge and their compounds, and 44 (54%) too low for metals' oxides. It orders only 24 of 35 clear pairs of films rightly, and wrongly makes nitride faster than silica in dilute HF, and Ge slower than Si in H₂O₂.", "The etchant's parts start together, and the cost of bringing them together from a dilute bath is left out."], "members": [{"member": "SiH₂(SiH₃)–SiH₃", "ωB97M-V": 121.7, "PBE0-D3(BJ)": 126.0, "r²SCAN-D4": 119.5, "LC-ωPBE-D3(BJ)": 135.2, "CCSD(T)": 136.9, "ωB97M-V in C-PCM": 133.9}, {"member": "Si(SiH₃)F₂–SiH₃", "ωB97M-V": 89.6, "PBE0-D3(BJ)": 92.9, "r²SCAN-D4": 83.2, "LC-ωPBE-D3(BJ)": 107.8, "CCSD(T)": 104.1, "ωB97M-V in C-PCM": 106.0}], "agreement": {"margin": 4.0, "all methods": {"on_each_member's_sign": {"agree": 2, "disagree": 0}, "on_each_pair's_order": {"agree": 1, "disagree": 0}}, "PBE0-D3(BJ) against ωB97M-V": {"on_each_member's_sign": {"agree": 2, "disagree": 0}, "on_each_pair's_order": {"agree": 1, "disagree": 0}, "mean_difference": 3.8, "mean_absolute_difference_as_percent_of_the_mean_size": 3.6, "mean_absolute_difference_in_changes_between_members_as_percent_of_their_mean_size": 3.1}, "r²SCAN-D4 against ωB97M-V": {"on_each_member's_sign": {"agree": 2, "disagree": 0}, "on_each_pair's_order": {"agree": 1, "disagree": 0}, "mean_difference": -4.3, "mean_absolute_difference_as_percent_of_the_mean_size": 4.1, "mean_absolute_difference_in_changes_between_members_as_percent_of_their_mean_size": 13.1}, "LC-ωPBE-D3(BJ) against ωB97M-V": {"on_each_member's_sign": {"agree": 2, "disagree": 0}, "on_each_pair's_order": {"agree": 1, "disagree": 0}, "mean_difference": 15.8, "mean_absolute_difference_as_percent_of_the_mean_size": 15.0, "mean_absolute_difference_in_changes_between_members_as_percent_of_their_mean_size": 14.6}, "CCSD(T) against ωB97M-V": {"on_each_member's_sign": {"agree": 2, "disagree": 0}, "on_each_pair's_order": {"agree": 1, "disagree": 0}, "mean_difference": 14.9, "mean_absolute_difference_as_percent_of_the_mean_size": 14.1, "mean_absolute_difference_in_changes_between_members_as_percent_of_their_mean_size": 2.2}, "ωB97M-V in C-PCM against ωB97M-V": {"on_each_member's_sign": {"agree": 2, "disagree": 0}, "on_each_pair's_order": {"agree": 1, "disagree": 0}, "mean_difference": 14.3, "mean_absolute_difference_as_percent_of_the_mean_size": 13.5, "mean_absolute_difference_in_changes_between_members_as_percent_of_their_mean_size": 13.1}}}]}